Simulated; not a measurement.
{"material": "Fm-3m BaF₂(111) on Pm-3m SrTiO₃(110)", "family": "junctions of semiconductors and insulators", "design": {"substrate": "SrTiO3", "film": "BaF2", "fit": 1}, "method": "One abrupt interface between two stoichiometric slabs in vacuum, at 0 K, with the film strained to the substrate. Indices are on the axes of each space group's standard setting. Each crystal was relaxed beforehand in r²SCAN+rVV10 in VASP. The learned potential PET-MAD ranked its faces and endings, and with D3 chose the arrangement, and but for magnetic metals and some other magnets set the film's thinning and inner displacements and each slab's far face, which DFT holds as they are. r²SCAN+rVV10 in our DFT code (PAW, 480 eV, dipole correction) relaxed up to 6 Å on each side of the interface, and the same atoms of each slab alone, for up to three pairs of endings. The values are those of the pair with the highest work of separation less the cost of its two cuts, which is the potential's less what the bare slabs gain in DFT. Band edges are those of the unstrained bulk crystals in HSE06, plus any spin–orbit shift from r²SCAN in VASP, lined up by the atoms' potentials in each slab's middle, and followed to the interface along any field there.", "check_against_measurements": {"summary": "The valence offsets were compared with published measurements on 103 pairs, whatever face was measured, and the conduction offsets on 40, many of them derived from measured gaps. They were 0.91 and 0.93 eV off (root mean square). Half of the valence offsets were within 0.38 eV, but 19 missed by over 1 eV, and the worst by 3.9 eV. Sorted afterwards, those with a face that is said to be made neutral by a partly filled plane, or with a warning of a field, did no better than predicting no change, and those with a gap of over 6 eV were about 1.2 eV off. The work and the dipole are unchecked. About a fifth of the library was added after this comparison: most of its magnets, ordered alloys and semimetals, every crystal of over 24 atoms, and those with Pr, Nd or a noble gas.", "properties": {"valence offset": {"bar": "missed, with a mean error in a change of 0.92 eV, against a bar of 0.35 and 1.76 for predicting no change", "least_change_taken_as_resolved": "0.95 eV"}, "conduction offset": {"bar": "missed, with a mean error in a change of 0.70 eV, against a bar of 0.35 and 1.42 for predicting no change", "least_change_taken_as_resolved": "0.95 eV"}}}, "known_limit": "Our DFT code often warns that a k-mesh, which is shifted off Γ, lacks the crystal's symmetry. For 107 bulk crystals with that warning, the HSE06 gaps were within 0.1 eV of VASP's. Its effect on the slabs is untested.", "warnings": ["Nothing tests how far the two crystals would react in time, or whether this interface could be grown. Other faces, endings or oxygen contents can give very different values."], "caution": "Some of these results are doubtful; see the notes after them.", "substrate": {"formula": "SrTiO3", "space_group": "Pm-3m", "lattice_lengths_A": [3.902, 3.902, 3.902], "face": "(110)", "cells_in_the_ending": 1, "outer_planes_before_relaxing": "O, SrTiO at 1.4 Å, O₂ at 2.8 Å (the cut goes through a plane of O₂, and leaves it partly filled, with O)", "on_the_relaxed_bare_face": "each element's outermost atom lies at a depth of 0.0 Å for O, 1.0 Å for Ti and 1.0 Å for Sr", "hse06_gap_eV": 3.34, "r2scan_rvv10_gap_without_spin_orbit_coupling_eV": 2.27, "spin_orbit_coupling_included": true, "bare_ionisation_energy_eV": 7.16, "bare_electron_affinity_eV": 3.83}, "film": {"formula": "BaF2", "space_group": "Fm-3m", "lattice_lengths_A": [6.155, 6.155, 6.155], "face": "(111)", "cells_in_the_ending": 1, "outer_planes_before_relaxing": "F, Ba at 0.9 Å, F at 1.8 Å", "on_the_relaxed_bare_face": "each element's outermost atom lies at a depth of 0.0 Å for F and 0.7 Å for Ba", "note": "The lattice lengths are the unstrained crystal's, and the bare levels the strained film's.", "hse06_gap_eV": 8.84, "r2scan_rvv10_gap_without_spin_orbit_coupling_eV": 7.31, "spin_orbit_coupling_included": true, "bare_ionisation_energy_eV": 8.8, "bare_electron_affinity_eV": -0.03}, "fit": "5 cells of BaF₂(111) on 4 of SrTiO₃(110), with [1-21] along [001], in 86.1 Å² and 230 atoms; the film is strained by +3.5% and +1.4% in the plane and −1.9% along its normal", "values": {"valence_offset_eV": -2.92, "conduction_offset_eV": 2.58, "work_of_separation_J_per_m2": 1.13, "shortest_distance_across_A": 2.05, "interface_dipole_eV": -1.28, "alignment": "straddling (type I), with the lower conduction edge in SrTiO₃ and the higher valence edge in SrTiO₃"}, "standard_errors": {}, "definitions": {"valence_offset_eV": "The film's valence edge less the substrate's.", "conduction_offset_eV": "The film's conduction edge less the substrate's.", "work_of_separation_J_per_m2": "The energy to part the interface into two relaxed slabs, with the film still strained.", "shortest_distance_across_A": "The shortest distance between an atom of the substrate and one of the film.", "interface_dipole_eV": "How far joining raises the film's levels against the substrate's, from where a common vacuum level puts them."}, "search": ["the learned potential PET-MAD, with D3's dispersion, relaxed 32 placings, and has a work of separation of 1.21 J/m² for this one", "SrTiO₃ ends, before relaxing and in one cell of its face, in O, SrTiO at 1.4 Å, O₂ at 2.8 Å (the cut goes through a plane of O₂, and leaves it partly filled, with O)", "BaF₂ ends, before relaxing and in one cell of its face, in F, Ba at 0.9 Å, F at 1.8 Å"], "other_endings": [], "bonding": "shortest distance across 2.05 Å (F–Ti, the film's atom first); contacts within 1.17 times their covalent radii and 0.7 Å of both atoms' shortest: F–Ti 4.6 per nm² at 2.05–2.15 Å, F–Sr 3.5 per nm² at 2.58–2.65 Å, Ba–O 10.4 per nm² at 2.62–3.15 Å, Ba–Sr 1.2 per nm² at 3.54 Å", "structure": {"cell_A": [[-7.804, 0.0, 0.0], [-3.902, -11.036, 0.0], [0.0, 0.0, 53.76]], "symbols": "O Sr Ti O O O Sr Ti O O O Sr Ti O O O Sr Ti O O O Sr Ti O O O Sr Ti O O O Sr Ti O O O Sr Ti O O O Sr Ti O O O Sr Ti O O O Sr Ti O O O Sr Ti O O O Sr Ti O O O Sr Ti O O O Sr Ti O O O Sr Ti O O O Sr Ti O O O Sr Ti O O O Sr Ti O O O Sr Ti O O O Sr Ti O O O Sr Ti O O O Sr Ti O O O Sr Ti O O O Sr Ti O O O Sr Ti O O O Sr Ti O O O Sr Ti O O F Ba F F Ba F F Ba F F Ba F F Ba F F Ba F F Ba F F Ba F F Ba F F Ba F F Ba F F Ba F F Ba F F Ba F F Ba F F Ba F F Ba F F Ba F F Ba F F Ba F F Ba F F Ba F F Ba F F Ba F F Ba F F Ba F F Ba F F Ba F F Ba F F Ba F", "substrate_atoms": 140, "positions_from_the_learned_potential_A": [[-5.85, -1.08, 7.42], [-7.8, -5.44, 8.5], [-5.85, -2.48, 8.45], [-7.8, -2.92, 8.33], [-5.85, -4.32, 9.74], [-5.85, -1.55, 10.0], [-7.8, -2.72, 11.27], [-5.85, -5.45, 11.23], [-7.8, -5.54, 11.24], [-5.85, -1.38, 12.62], [-5.85, -4.14, 12.62], [-7.8, -5.52, 14.0], [-5.85, -2.76, 14.0], [-7.8, -2.76, 14.0], [-5.85, -4.14, 15.38], [-5.85, -1.38, 15.38], [-7.8, -2.76, 16.76], [-5.85, -5.52, 16.76], [-7.8, -5.52, 16.76], [-5.85, -1.38, 18.14], [-5.85, -4.14, 18.14], [-7.8, -5.52, 19.52], [-5.85, -2.76, 19.52], [-7.8, -2.76, 19.52], [-5.9, -4.17, 20.88], [-5.84, -1.39, 20.87], [-7.82, -2.73, 22.29], [-5.86, -5.46, 22.28], [-7.8, -5.63, 22.33], [-5.72, -1.48, 23.56], [-5.87, -4.22, 23.65], [-7.82, -5.35, 24.97], [-5.84, -2.57, 25.07], [-7.81, -2.71, 24.95], [-5.85, -1.25, 26.26], [-1.95, -1.08, 7.42], [-3.9, -5.44, 8.5], [-1.95, -2.48, 8.45], [-3.9, -2.92, 8.33], [-1.95, -4.32, 9.74], [-1.95, -1.55, 10.0], [-3.9, -2.72, 11.27], [-1.95, -5.45, 11.23], [-3.9, -5.54, 11.24], [-1.95, -1.38, 12.62], [-1.95, -4.14, 12.62], [-3.9, -5.52, 14.0], [-1.95, -2.76, 14.0], [-3.9, -2.76, 14.0], [-1.95, -4.14, 15.38], [-1.95, -1.38, 15.38], [-3.9, -2.76, 16.76], [-1.95, -5.52, 16.76], [-3.9, -5.52, 16.76], [-1.95, -1.38, 18.14], [-1.95, -4.14, 18.14], [-3.9, -5.52, 19.52], [-1.95, -2.76, 19.52], [-3.9, -2.76, 19.52], [-1.91, -4.16, 20.9], [-1.96, -1.41, 20.89], [-3.89, -2.74, 22.28], [-1.96, -5.49, 22.27], [-3.9, -5.5, 22.22], [-2.07, -1.43, 23.64], [-1.94, -4.27, 23.7], [-3.89, -5.49, 24.88], [-2.01, -2.58, 25.14], [-3.91, -2.95, 25.13], [-1.97, -1.32, 26.37], [-5.85, -6.6, 7.42], [-7.8, -10.96, 8.5], [-5.85, -8.0, 8.45], [-7.8, -8.43, 8.33], [-5.85, -9.83, 9.74], [-5.85, -7.07, 10.0], [-7.8, -8.24, 11.27], [-5.85, -10.97, 11.23], [-3.9, -0.02, 11.24], [-5.85, -6.9, 12.62], [-5.85, -9.66, 12.62], [-3.9, 0.0, 14.0], [-5.85, -8.28, 14.0], [-7.8, -8.28, 14.0], [-5.85, -9.66, 15.38], [-5.85, -6.9, 15.38], [-7.8, -8.28, 16.76], [-1.95, 0.0, 16.76], [-3.9, 0.0, 16.76], [-5.85, -6.9, 18.14], [-5.85, -9.66, 18.14], [-3.9, 0.0, 19.52], [-5.85, -8.28, 19.52], [-7.8, -8.28, 19.52], [-5.81, -9.7, 20.86], [-5.86, -6.95, 20.91], [-7.81, -8.24, 22.29], [-5.88, -10.99, 22.27], [-7.8, -11.0, 22.22], [-5.71, -6.92, 23.69], [-5.84, -9.7, 23.62], [-7.79, -10.88, 24.89], [-5.87, -8.1, 25.12], [-7.78, -8.22, 24.95], [-5.77, -6.96, 26.5], [-9.75, -6.6, 7.42], [-3.9, -10.96, 8.5], [-9.75, -8.0, 8.45], [-3.9, -8.43, 8.33], [-9.75, -9.83, 9.74], [-9.76, -7.07, 10.0], [-3.9, -8.24, 11.27], [-9.75, -10.97, 11.23], [-7.8, -0.02, 11.24], [-9.76, -6.9, 12.62], [-9.76, -9.66, 12.62], [0.0, 0.0, 14.0], [-9.76, -8.28, 14.0], [-3.9, -8.28, 14.0], [-9.76, -9.66, 15.38], [-9.76, -6.9, 15.38], [-3.9, -8.28, 16.76], [-5.85, 0.0, 16.76], [0.0, 0.0, 16.76], [-9.76, -6.9, 18.14], [-9.76, -9.66, 18.14], [0.0, 0.0, 19.52], [-9.76, -8.28, 19.52], [-3.9, -8.28, 19.52], [-9.79, -9.66, 20.92], [-9.75, -6.9, 20.85], [-3.93, -8.27, 22.27], [-9.77, -11.0, 22.28], [-7.8, -0.1, 22.32], [-9.88, -7.04, 23.55], [-9.75, -9.81, 23.75], [-3.95, -11.02, 24.94], [-9.79, -8.11, 25.08], [-3.87, -8.48, 25.18], [-9.79, -6.73, 26.2], [-8.08, -2.52, 46.34], [-9.38, -4.73, 45.59], [-2.89, -2.53, 44.74], [-9.38, -4.73, 42.98], [-2.89, -2.53, 42.12], [-8.09, -2.52, 41.26], [-2.88, -2.53, 39.46], [-8.08, -2.53, 38.62], [-9.39, -4.73, 37.78], [-8.08, -2.53, 35.98], [-9.39, -4.73, 35.13], [-2.89, -2.52, 34.29], [-9.38, -4.73, 32.49], [-2.9, -2.53, 31.67], [-8.12, -2.52, 30.79], [-2.66, -2.6, 29.0], [-7.88, -2.53, 28.15], [-1.74, -4.09, 26.53], [-4.18, -4.73, 46.34], [-5.48, -6.94, 45.59], [-6.79, -4.73, 44.74], [-5.47, -6.94, 42.98], [-6.79, -4.73, 42.12], [-4.19, -4.73, 41.26], [-6.78, -4.73, 39.46], [-4.18, -4.73, 38.62], [-5.49, -6.94, 37.78], [-4.18, -4.73, 35.98], [-5.48, -6.94, 35.13], [-6.79, -4.73, 34.29], [-5.48, -6.94, 32.49], [-6.79, -4.71, 31.63], [-4.19, -4.78, 30.82], [-6.92, -5.0, 28.94], [-4.23, -4.59, 28.3], [-6.04, -4.12, 26.4], [-4.18, -9.15, 46.34], [-1.58, -0.32, 45.59], [-6.79, -9.15, 44.74], [-1.57, -0.32, 42.98], [-6.79, -9.15, 42.12], [-4.19, -9.15, 41.26], [-6.78, -9.15, 39.46], [-4.18, -9.15, 38.62], [-1.59, -0.32, 37.78], [-4.18, -9.15, 35.98], [-1.58, -0.32, 35.13], [-6.79, -9.15, 34.29], [-1.57, -0.32, 32.49], [-6.77, -9.15, 31.69], [-4.2, -9.08, 30.73], [-6.78, -9.25, 28.98], [-4.18, -8.9, 28.12], [-5.96, -9.75, 26.32], [-8.08, -6.94, 46.34], [-9.38, -9.15, 45.59], [-2.89, -6.94, 44.74], [-9.38, -9.15, 42.98], [-2.89, -6.94, 42.12], [-8.09, -6.94, 41.26], [-2.88, -6.94, 39.46], [-8.08, -6.94, 38.62], [-9.39, -9.15, 37.78], [-8.08, -6.94, 35.98], [-9.39, -9.15, 35.13], [-2.89, -6.94, 34.29], [-9.38, -9.15, 32.49], [-2.87, -6.95, 31.7], [-8.11, -7.01, 30.76], [-2.91, -6.83, 29.01], [-8.08, -7.15, 28.15], [-9.47, -9.44, 26.7], [-4.18, -0.32, 46.34], [-5.48, -2.53, 45.59], [-6.79, -0.32, 44.74], [-5.47, -2.52, 42.98], [-6.79, -0.32, 42.12], [-4.19, -0.32, 41.26], [-6.78, -0.32, 39.46], [-4.18, -0.32, 38.62], [-5.49, -2.52, 37.78], [-4.18, -0.32, 35.98], [-5.48, -2.53, 35.13], [-6.79, -0.32, 34.29], [-5.48, -2.53, 32.49], [-6.79, -0.34, 31.62], [-4.19, -0.28, 30.81], [-6.99, -0.08, 28.88], [-4.23, -0.52, 28.27], [-5.47, -2.55, 29.18]], "relaxed_positions_A": [[-5.85, -1.08, 7.42], [-7.8, -5.44, 8.5], [-5.85, -2.48, 8.45], [-7.8, -2.92, 8.33], [-5.85, -4.32, 9.74], [-5.85, -1.55, 10.0], [-7.8, -2.72, 11.27], [-5.85, -5.45, 11.23], [-7.8, -5.54, 11.24], [-5.85, -1.38, 12.62], [-5.85, -4.14, 12.62], [-7.8, -5.52, 14.0], [-5.85, -2.76, 14.0], [-7.8, -2.76, 14.0], [-5.85, -4.14, 15.38], [-5.85, -1.38, 15.38], [-7.8, -2.76, 16.76], [-5.85, -5.52, 16.76], [-7.8, -5.52, 16.76], [-5.85, -1.38, 18.14], [-5.85, -4.14, 18.14], [-7.8, -5.52, 19.52], [-5.85, -2.76, 19.52], [-7.8, -2.76, 19.52], [-5.9, -4.17, 20.9], [-5.85, -1.39, 20.88], [-7.82, -2.74, 22.29], [-5.86, -5.47, 22.28], [-7.8, -5.62, 22.34], [-5.73, -1.48, 23.58], [-5.86, -4.22, 23.67], [-7.83, -5.36, 24.96], [-5.84, -2.58, 25.07], [-7.81, -2.72, 24.97], [-5.85, -1.26, 26.28], [-1.95, -1.08, 7.42], [-3.9, -5.44, 8.5], [-1.95, -2.48, 8.45], [-3.9, -2.92, 8.33], [-1.95, -4.32, 9.74], [-1.95, -1.55, 10.0], [-3.9, -2.72, 11.27], [-1.95, -5.45, 11.23], [-3.9, -5.54, 11.24], [-1.95, -1.38, 12.62], [-1.95, -4.14, 12.62], [-3.9, -5.52, 14.0], [-1.95, -2.76, 14.0], [-3.9, -2.76, 14.0], [-1.95, -4.14, 15.38], [-1.95, -1.38, 15.38], [-3.9, -2.76, 16.76], [-1.95, -5.52, 16.76], [-3.9, -5.52, 16.76], [-1.95, -1.38, 18.14], [-1.95, -4.14, 18.14], [-3.9, -5.52, 19.52], [-1.95, -2.76, 19.52], [-3.9, -2.76, 19.52], [-1.91, -4.15, 20.91], [-1.95, -1.41, 20.9], [-3.89, -2.75, 22.27], [-1.96, -5.49, 22.27], [-3.9, -5.5, 22.22], [-2.08, -1.43, 23.65], [-1.95, -4.27, 23.71], [-3.89, -5.5, 24.87], [-2.01, -2.6, 25.14], [-3.91, -2.97, 25.16], [-1.97, -1.33, 26.38], [-5.85, -6.6, 7.42], [-7.8, -10.96, 8.5], [-5.85, -8.0, 8.45], [-7.8, -8.43, 8.33], [-5.85, -9.83, 9.74], [-5.85, -7.07, 10.0], [-7.8, -8.24, 11.27], [-5.85, -10.97, 11.23], [-3.9, -0.02, 11.24], [-5.85, -6.9, 12.62], [-5.85, -9.66, 12.62], [-3.9, 0.0, 14.0], [-5.85, -8.28, 14.0], [-7.8, -8.28, 14.0], [-5.85, -9.66, 15.38], [-5.85, -6.9, 15.38], [-7.8, -8.28, 16.76], [-1.95, 0.0, 16.76], [-3.9, 0.0, 16.76], [-5.85, -6.9, 18.14], [-5.85, -9.66, 18.14], [-3.9, 0.0, 19.52], [-5.85, -8.28, 19.52], [-7.8, -8.28, 19.52], [-5.81, -9.7, 20.87], [-5.86, -6.95, 20.92], [-7.81, -8.25, 22.29], [-5.87, -11.0, 22.27], [-7.8, -11.01, 22.23], [-5.7, -6.92, 23.7], [-5.84, -9.7, 23.64], [-7.78, -10.9, 24.88], [-5.87, -8.11, 25.12], [-7.78, -8.21, 24.98], [-5.75, -6.98, 26.52], [-9.75, -6.6, 7.42], [-3.9, -10.96, 8.5], [-9.75, -8.0, 8.45], [-3.9, -8.43, 8.33], [-9.75, -9.83, 9.74], [-9.76, -7.07, 10.0], [-3.9, -8.24, 11.27], [-9.75, -10.97, 11.23], [-7.8, -0.02, 11.24], [-9.76, -6.9, 12.62], [-9.76, -9.66, 12.62], [0.0, 0.0, 14.0], [-9.76, -8.28, 14.0], [-3.9, -8.28, 14.0], [-9.76, -9.66, 15.38], [-9.76, -6.9, 15.38], [-3.9, -8.28, 16.76], [-5.85, 0.0, 16.76], [0.0, 0.0, 16.76], [-9.76, -6.9, 18.14], [-9.76, -9.66, 18.14], [0.0, 0.0, 19.52], [-9.76, -8.28, 19.52], [-3.9, -8.28, 19.52], [-9.79, -9.65, 20.93], [-9.75, -6.9, 20.86], [-3.93, -8.28, 22.27], [-9.76, -11.0, 22.28], [-7.8, -0.09, 22.33], [-9.89, -7.04, 23.56], [-9.74, -9.81, 23.76], [-3.95, -11.04, 24.94], [-9.79, -8.12, 25.08], [-3.87, -8.51, 25.2], [-9.8, -6.74, 26.21], [-8.08, -2.53, 46.31], [-9.38, -4.74, 45.56], [-2.89, -2.53, 44.71], [-9.37, -4.74, 42.95], [-2.89, -2.53, 42.09], [-8.09, -2.53, 41.23], [-2.87, -2.53, 39.43], [-8.08, -2.53, 38.59], [-9.39, -4.74, 37.75], [-8.08, -2.53, 35.95], [-9.38, -4.74, 35.11], [-2.89, -2.53, 34.27], [-9.38, -4.74, 32.46], [-2.91, -2.54, 31.62], [-8.12, -2.53, 30.78], [-2.64, -2.61, 29.0], [-7.86, -2.53, 28.11], [-1.74, -4.1, 26.55], [-4.18, -4.74, 46.31], [-5.48, -6.95, 45.56], [-6.79, -4.74, 44.71], [-5.47, -6.95, 42.95], [-6.79, -4.74, 42.09], [-4.19, -4.74, 41.23], [-6.78, -4.74, 39.43], [-4.18, -4.74, 38.59], [-5.49, -6.95, 37.75], [-4.17, -4.74, 35.95], [-5.48, -6.95, 35.11], [-6.79, -4.74, 34.27], [-5.48, -6.95, 32.46], [-6.79, -4.71, 31.58], [-4.18, -4.8, 30.82], [-6.91, -5.01, 28.93], [-4.21, -4.59, 28.27], [-6.05, -4.14, 26.41], [-4.18, -9.15, 46.31], [-1.58, -0.33, 45.56], [-6.79, -9.16, 44.71], [-1.57, -0.32, 42.95], [-6.79, -9.16, 42.09], [-4.19, -9.15, 41.23], [-6.78, -9.16, 39.43], [-4.18, -9.16, 38.59], [-1.59, -0.33, 37.75], [-4.17, -9.16, 35.95], [-1.58, -0.33, 35.11], [-6.79, -9.15, 34.27], [-1.57, -0.33, 32.46], [-6.76, -9.15, 31.65], [-4.19, -9.08, 30.72], [-6.76, -9.27, 28.99], [-4.16, -8.89, 28.07], [-5.98, -9.76, 26.34], [-8.08, -6.95, 46.31], [-9.38, -9.16, 45.56], [-2.89, -6.95, 44.71], [-9.37, -9.15, 42.95], [-2.89, -6.95, 42.09], [-8.09, -6.95, 41.23], [-2.87, -6.95, 39.43], [-8.08, -6.95, 38.59], [-9.39, -9.15, 37.75], [-8.08, -6.95, 35.95], [-9.38, -9.16, 35.11], [-2.89, -6.95, 34.27], [-9.38, -9.16, 32.46], [-2.86, -6.96, 31.66], [-8.11, -7.02, 30.74], [-2.9, -6.83, 29.01], [-8.06, -7.19, 28.11], [-9.44, -9.44, 26.75], [-4.18, -0.32, 46.31], [-5.48, -2.54, 45.56], [-6.79, -0.33, 44.71], [-5.47, -2.53, 42.95], [-6.79, -0.33, 42.09], [-4.19, -0.33, 41.23], [-6.78, -0.33, 39.43], [-4.18, -0.33, 38.59], [-5.49, -2.53, 37.75], [-4.17, -0.33, 35.95], [-5.48, -2.53, 35.11], [-6.79, -0.33, 34.27], [-5.48, -2.53, 32.46], [-6.79, -0.35, 31.57], [-4.18, -0.28, 30.81], [-6.98, -0.08, 28.88], [-4.2, -0.54, 28.25], [-5.45, -2.56, 29.22]], "largest_force_eV_per_A": 0.034}, "notes_on_the_results": {"warnings": ["SrTiO₃'s bare levels, and so the dipole, are those of its partly filled plane, and may be far from a real surface's. So may the line-up, where the crystals hardly bond.", "The joined cell has rearranged, moving an atom of F in BaF₂ by 3.0 Å, and another search could end elsewhere."]}, "run_times": ["structure search with the learned potential PET-MAD and D3 (230 atoms): 499 s on 16 vCPUs (Intel Xeon).", "r²SCAN+rVV10 potentials and edges of a bulk crystal in our DFT code, 2 runs (3 to 5 atoms): 4 to 10 s each on 16 vCPUs (AMD EPYC).", "HSE06 band edges of a bulk crystal in our DFT code, 2 runs (3 to 5 atoms): 5 to 6 s each on 16 vCPUs (AMD EPYC, Intel Xeon).", "r²SCAN+rVV10 relaxation of a slab in our DFT code, 3 runs (90 to 230 atoms): 48 to 845 s each on 16 vCPUs (AMD EPYC).", "r²SCAN+rVV10 single point of a slab in our DFT code, 3 runs (90 to 230 atoms): 63 to 379 s each on 16 vCPUs (AMD EPYC, Intel Xeon)."]}